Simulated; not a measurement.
{"material": "amorphous Si₆₄Mg₃₆ oxynitride with 12% N", "family": "silicate, aluminate and oxynitride glasses", "design": {"Al": 0, "Mg": 36, "Sr": 0, "La": 0, "Y": 0, "Sc": 0, "Ta": 0, "Ti": 0, "nitrogen": 12}, "nominal_atomic_percent": {"Si": 25.13, "Mg": 14.13, "O": 53.45, "N": 7.29}, "method": "One small cell of this glass, which a learned potential quenched from the melt. r²SCAN in the DFT code relaxed the atoms without spin, in a cell whose volume the potential had set, and HSE06 was run on the result. A gap lies between a cell's highest filled and lowest empty levels at Γ, so tail and defect states count. The formation energy is from the elements' crystals and O₂ and N₂ molecules, with no correction. The quench is many orders of magnitude faster than any real melt's, and the glass has no hydrogen or pores, so a deposited film may be denser or lighter. This composition may crystallise, unmix or lose nitrogen when it is really melted.", "check_against_measurements": "None of these values has been checked against measurements.", "atoms_in_the_cell": {"Mg": 11, "N": 6, "O": 42, "Si": 20}, "shows_crystalline_order": false, "formation_energy_ev_per_atom": -2.64, "r2scan_gap_ev": 3.374, "hse06_gap_ev": 4.301, "relaxation": {"converged": true, "steps": 6, "energy_change_ev": -0.096, "largest_force_left_ev_per_angstrom": 0.041}, "structure_from_the_learned_potential": {"cubic_cell_side_angstrom": 10.053, "positions_angstrom": {"Mg": [[8.282, 3.738, 7.848], [5.545, 4.297, 9.88], [6.003, 2.381, 5.688], [3.674, 0.077, 0.395], [0.82, 7.303, 5.654], [3.432, 5.843, 0.58], [4.356, 1.893, 8.148], [1.102, 7.413, 0.876], [2.824, 9.424, 5.842], [9.967, 0.207, 4.536], [9.237, 0.124, 1.201]], "N": [[1.716, 3.278, 4.797], [9.145, 8.242, 4.612], [0.694, 3.125, 9.228], [3.542, 2.193, 3.184], [1.894, 4.743, 7.188], [6.389, 1.647, 3.793]], "O": [[6.771, 4.097, 6.476], [4.799, 9.913, 2.338], [6.244, 4.981, 4.065], [2.661, 7.125, 1.986], [5.793, 1.028, 7.106], [6.455, 5.059, 1.382], [9.144, 7.143, 6.933], [2.339, 8.729, 9.875], [2.302, 1.688, 0.903], [5.603, 8.616, 8.231], [7.181, 8.598, 2.773], [6.836, 6.808, 5.802], [4.836, 7.51, 3.327], [8.1, 3.545, 2.828], [2.669, 1.07, 8.511], [1.685, 0.769, 5.086], [4.25, 3.816, 8.329], [2.489, 7.886, 4.658], [4.951, 6.187, 9.367], [0.688, 5.435, 4.771], [7.509, 7.077, 9.103], [1.682, 5.777, 9.807], [10.032, 7.942, 9.219], [8.325, 6.194, 2.909], [3.836, 2.819, 6.057], [7.59, 9.231, 6.58], [3.872, 3.935, 0.963], [0.449, 0.37, 9.484], [5.178, 1.287, 9.914], [4.139, 0.619, 4.901], [1.64, 3.979, 2.283], [1.482, 8.767, 7.198], [5.607, 8.22, 0.723], [3.162, 5.471, 3.839], [9.092, 1.056, 3.075], [9.514, 3.499, 6.43], [9.658, 8.335, 1.897], [7.039, 3.022, 9.212], [7.564, 1.386, 1.231], [7.46, 0.321, 8.988], [4.551, 5.41, 6.173], [9.486, 5.326, 8.653]], "Si": [[1.203, 9.056, 8.768], [3.606, 4.294, 6.946], [6.584, 9.824, 7.701], [4.843, 1.098, 3.461], [3.256, 7.067, 3.481], [5.645, 8.482, 2.32], [8.618, 7.788, 3.036], [9.004, 6.876, 8.54], [0.809, 4.115, 5.953], [1.496, 1.729, 9.449], [2.9, 2.984, 1.796], [7.742, 1.955, 2.837], [6.772, 1.561, 9.847], [5.915, 7.45, 9.355], [7.238, 4.951, 2.74], [1.064, 4.677, 8.798], [1.796, 4.603, 3.78], [2.818, 1.965, 4.803], [6.121, 5.336, 5.644], [8.077, 7.853, 5.876]]}}, "structure_relaxed_by_dft": {"cubic_cell_side_angstrom": 10.053, "positions_angstrom": {"Mg": [[8.273, 3.752, 7.872], [5.535, 4.292, 9.89], [5.984, 2.381, 5.691], [3.67, 0.098, 0.379], [0.83, 7.28, 5.648], [3.431, 5.825, 0.586], [4.331, 1.896, 8.119], [1.123, 7.411, 0.86], [2.825, 9.413, 5.815], [9.99, 0.208, 4.492], [9.207, 0.13, 1.165]], "N": [[1.706, 3.278, 4.822], [9.152, 8.245, 4.606], [0.712, 3.123, 9.206], [3.537, 2.188, 3.193], [1.886, 4.752, 7.191], [6.382, 1.646, 3.792]], "O": [[6.768, 4.087, 6.486], [4.792, 9.919, 2.339], [6.25, 4.96, 4.065], [2.661, 7.112, 1.984], [5.809, 1.029, 7.119], [6.449, 5.1, 1.376], [9.163, 7.139, 6.928], [2.35, 8.728, 9.878], [2.316, 1.695, 0.897], [5.609, 8.623, 8.242], [7.178, 8.6, 2.785], [6.856, 6.793, 5.805], [4.835, 7.511, 3.319], [8.083, 3.538, 2.801], [2.659, 1.018, 8.525], [1.688, 0.766, 5.102], [4.245, 3.816, 8.335], [2.485, 7.878, 4.642], [4.954, 6.201, 9.366], [0.684, 5.437, 4.759], [7.52, 7.085, 9.099], [1.687, 5.775, 9.812], [10.05, 7.953, 9.216], [8.321, 6.196, 2.918], [3.812, 2.795, 6.088], [7.601, 9.223, 6.593], [3.89, 3.933, 0.985], [0.442, 0.382, 9.496], [5.165, 1.28, 9.883], [4.142, 0.613, 4.919], [1.651, 3.991, 2.285], [1.487, 8.779, 7.197], [5.634, 8.232, 0.727], [3.158, 5.467, 3.839], [9.086, 1.057, 3.044], [9.498, 3.531, 6.441], [9.649, 8.346, 1.895], [7.027, 3.019, 9.229], [7.519, 1.363, 1.232], [7.478, 0.327, 8.992], [4.555, 5.397, 6.164], [9.488, 5.34, 8.665]], "Si": [[1.229, 9.081, 8.767], [3.596, 4.3, 6.954], [6.596, 9.824, 7.714], [4.837, 1.09, 3.48], [3.26, 7.051, 3.475], [5.646, 8.493, 2.322], [8.609, 7.787, 3.032], [9.022, 6.891, 8.54], [0.8, 4.129, 5.956], [1.503, 1.734, 9.442], [2.899, 2.992, 1.806], [7.728, 1.954, 2.824], [6.754, 1.56, 9.843], [5.921, 7.451, 9.365], [7.229, 4.951, 2.729], [1.062, 4.68, 8.807], [1.798, 4.586, 3.789], [2.813, 1.971, 4.81], [6.128, 5.314, 5.641], [8.089, 7.847, 5.879]]}}, "run_times": ["a learned potential's quench at 7 K/ps in LAMMPS, 4 melts to a run, 4 runs (398 to 402 atoms): 3,398 to 5,217 s each on 4 vCPUs (AMD EPYC).", "a learned potential's quench of 6 small cells in LAMMPS (79 atoms): 239 s on 4 vCPUs (AMD EPYC).", "r²SCAN relaxation, 6 runs (79 to 82 atoms): 17 to 56 s each on 16 vCPUs (AMD EPYC, Intel Xeon).", "r²SCAN single point, 6 runs (79 to 82 atoms): 6 to 11 s each on 16 vCPUs (Intel Xeon).", "HSE06 single point, 6 runs (79 to 82 atoms): 19 to 32 s each on 16 vCPUs (Intel Xeon)."]}